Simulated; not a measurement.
{"material": "P4₂/mnm ZnF₂(110) on F-43m GaP(110)", "family": "junctions of semiconductors and insulators", "design": {"substrate": "GaP", "film": "ZnF2", "fit": 1}, "method": "One abrupt interface between two stoichiometric slabs in vacuum, at 0 K, with the film strained to the substrate. Indices are on the axes of each space group's standard setting. Each crystal was relaxed beforehand in r²SCAN+rVV10 in VASP. The learned potential PET-MAD ranked its faces and endings, and with D3 chose the arrangement, and but for magnetic metals and some other magnets set the film's thinning and inner displacements and each slab's far face, which DFT holds as they are. r²SCAN+rVV10 in our DFT code (PAW, 480 eV, dipole correction) relaxed up to 6 Å on each side of the interface, and the same atoms of each slab alone, for up to three pairs of endings. The values are those of the pair with the highest work of separation less the cost of its two cuts, which is the potential's less what the bare slabs gain in DFT. Band edges are those of the unstrained bulk crystals in HSE06, plus any spin–orbit shift from r²SCAN in VASP, lined up by the atoms' potentials in each slab's middle, and followed to the interface along any field there.", "check_against_measurements": {"summary": "The valence offsets were compared with published measurements on 103 pairs, whatever face was measured, and the conduction offsets on 40, many of them derived from measured gaps. They were 0.91 and 0.93 eV off (root mean square). Half of the valence offsets were within 0.38 eV, but 19 missed by over 1 eV, and the worst by 3.9 eV. Sorted afterwards, those with a face that is said to be made neutral by a partly filled plane, or with a warning of a field, did no better than predicting no change, and those with a gap of over 6 eV were about 1.2 eV off. The work and the dipole are unchecked. About a fifth of the library was added after this comparison: most of its magnets, ordered alloys and semimetals, every crystal of over 24 atoms, and those with Pr, Nd or a noble gas.", "properties": {"valence offset": {"bar": "missed, with a mean error in a change of 0.92 eV, against a bar of 0.35 and 1.76 for predicting no change", "least_change_taken_as_resolved": "0.95 eV"}, "conduction offset": {"bar": "missed, with a mean error in a change of 0.70 eV, against a bar of 0.35 and 1.42 for predicting no change", "least_change_taken_as_resolved": "0.95 eV"}}}, "known_limit": "Our DFT code often warns that a k-mesh, which is shifted off Γ, lacks the crystal's symmetry. For 107 bulk crystals with that warning, the HSE06 gaps were within 0.1 eV of VASP's. Its effect on the slabs is untested.", "warnings": ["Nothing tests how far the two crystals would react in time, or whether this interface could be grown. Other faces, endings or oxygen contents can give very different values."], "caution": "Some of these results are doubtful; see the notes after them.", "substrate": {"formula": "GaP", "space_group": "F-43m", "lattice_lengths_A": [5.434, 5.434, 5.434], "face": "(110)", "cells_in_the_ending": 1, "outer_planes_before_relaxing": "GaP, GaP at 1.9 Å", "on_the_relaxed_bare_face": "each element's outermost atom lies at a depth of 0.0 Å for P and 0.6 Å for Ga", "hse06_gap_eV": 2.21, "r2scan_rvv10_gap_without_spin_orbit_coupling_eV": 1.79, "spin_orbit_coupling_included": true, "bare_ionisation_energy_eV": 5.75, "bare_electron_affinity_eV": 3.53}, "film": {"formula": "ZnF2", "space_group": "P4_2/mnm", "lattice_lengths_A": [4.683, 4.683, 3.132], "face": "(110)", "cells_in_the_ending": 1, "outer_planes_before_relaxing": "F, Zn₂F₂ at 1.3 Å, F at 2.6 Å", "on_the_relaxed_bare_face": "each element's outermost atom lies at a depth of 0.0 Å for F and 1.1 Å for Zn", "note": "The lattice lengths are the unstrained crystal's, and the bare levels the strained film's.", "hse06_gap_eV": 6.15, "r2scan_rvv10_gap_without_spin_orbit_coupling_eV": 4.2, "spin_orbit_coupling_included": true, "bare_ionisation_energy_eV": 10.33, "bare_electron_affinity_eV": 4.18}, "fit": "3 cells of ZnF₂(110) on 3 of GaP(110), with [1-10] along [1-1-2], in 62.6 Å² and 168 atoms; the film is strained by +0.5% and +0.2% in the plane and +0.0% along its normal", "values": {"valence_offset_eV": -3.94, "conduction_offset_eV": 0.0, "work_of_separation_J_per_m2": 1.0, "shortest_distance_across_A": 1.88, "interface_dipole_eV": 0.65, "alignment": "between types I and II, as the two conduction edges are nearly level"}, "standard_errors": {}, "definitions": {"valence_offset_eV": "The film's valence edge less the substrate's.", "conduction_offset_eV": "The film's conduction edge less the substrate's.", "work_of_separation_J_per_m2": "The energy to part the interface into two relaxed slabs, with the film still strained.", "shortest_distance_across_A": "The shortest distance between an atom of the substrate and one of the film.", "interface_dipole_eV": "How far joining raises the film's levels against the substrate's, from where a common vacuum level puts them."}, "search": ["the learned potential PET-MAD, with D3's dispersion, relaxed 32 placings, and has a work of separation of 0.99 J/m² for this one", "GaP ends, before relaxing and in one cell of its face, in GaP, GaP at 1.9 Å", "ZnF₂ ends, before relaxing and in one cell of its face, in F, Zn₂F₂ at 1.3 Å, F at 2.6 Å"], "other_endings": [], "bonding": "shortest distance across 1.88 Å (F–Ga, the film's atom first); contacts within 1.17 times their covalent radii and 0.7 Å of both atoms' shortest: F–Ga 4.8 per nm² at 1.88–2.02 Å, Zn–P 4.8 per nm² at 2.47–2.50 Å", "structure": {"cell_A": [[3.843, 5.434, 0.0], [-7.685, 5.434, 0.0], [0.0, 0.0, 51.2]], "symbols": "Ga P Ga P Ga P Ga P Ga P Ga P Ga P Ga P Ga P Ga P Ga P Ga P Ga P Ga P Ga P Ga P Ga P Ga P Ga P Ga P Ga P Ga P Ga P Ga P Ga P Ga P Ga P Ga P Ga P Ga P F Zn Zn F F F F Zn Zn F F F F Zn Zn F F F F Zn Zn F F F F Zn Zn F F F F Zn Zn F F F F Zn Zn F F F F Zn Zn F F F F Zn Zn F F F F Zn Zn F F F F Zn Zn F F F F Zn Zn F F F F Zn Zn F F F F Zn Zn F F F F Zn Zn F F F F Zn Zn F F F F Zn Zn F F F F Zn Zn F F F", "substrate_atoms": 60, "positions_from_the_learned_potential_A": [[-1.93, 7.77, 7.24], [-3.85, 6.64, 6.64], [-3.84, 5.44, 8.69], [-5.77, 4.08, 8.77], [-1.92, 8.14, 10.7], [-3.84, 6.77, 10.66], [-3.84, 5.43, 12.6], [-1.92, 9.51, 12.6], [-1.92, 8.15, 14.52], [-3.84, 6.79, 14.52], [-3.84, 5.43, 16.44], [-1.92, 9.51, 16.44], [-1.92, 8.15, 18.36], [-3.84, 6.79, 18.36], [-3.82, 5.44, 20.26], [-5.72, 4.06, 20.32], [-1.84, 8.21, 22.35], [-3.78, 6.9, 22.1], [-3.73, 5.45, 23.87], [-5.7, 4.26, 24.23], [-5.77, 7.77, 7.24], [-0.01, 1.2, 6.64], [-0.0, 0.0, 8.69], [1.92, 4.08, 8.77], [-5.76, 8.14, 10.7], [-0.0, 1.34, 10.66], [0.0, 0.0, 12.6], [1.92, 4.08, 12.6], [1.92, 2.72, 14.52], [0.0, 1.36, 14.52], [0.0, 0.0, 16.44], [1.92, 4.08, 16.44], [1.92, 2.72, 18.36], [0.0, 1.36, 18.36], [-3.82, 10.82, 20.23], [1.92, 4.06, 20.31], [-5.76, 8.13, 22.28], [-0.02, 1.37, 22.05], [-3.87, 10.79, 23.82], [2.0, 3.94, 24.31], [-1.93, 2.34, 7.24], [-0.01, 6.64, 6.64], [-0.0, 5.44, 8.69], [-1.92, 4.08, 8.77], [-1.92, 2.7, 10.7], [-0.0, 6.77, 10.66], [0.0, 5.43, 12.6], [-1.92, 4.08, 12.6], [-1.92, 2.72, 14.52], [0.0, 6.79, 14.52], [0.0, 5.43, 16.44], [-1.92, 4.08, 16.44], [-1.92, 2.72, 18.36], [-0.0, 6.79, 18.36], [-0.03, 5.4, 20.28], [-1.95, 4.03, 20.3], [-2.0, 2.61, 22.23], [-0.05, 6.66, 22.26], [-0.09, 5.01, 23.97], [-2.08, 3.83, 24.2], [-0.17, 1.17, 44.56], [1.75, 3.88, 43.2], [-1.45, 2.07, 43.43], [-0.24, 3.78, 43.4], [1.18, 5.79, 43.41], [-0.17, 1.17, 42.0], [1.75, 3.88, 41.23], [-0.17, 1.16, 40.0], [0.46, 4.78, 39.92], [1.63, 6.43, 39.96], [-0.69, 3.14, 39.96], [1.74, 3.88, 38.66], [-0.18, 1.16, 37.96], [1.74, 3.88, 36.66], [-1.46, 2.07, 36.65], [-0.29, 3.71, 36.66], [1.22, 5.86, 36.65], [-0.18, 1.16, 35.35], [1.74, 3.88, 34.65], [-0.18, 1.16, 33.34], [0.46, 4.78, 33.34], [1.63, 6.43, 33.34], [-0.7, 3.14, 33.34], [1.74, 3.88, 32.04], [-0.18, 1.16, 31.34], [1.76, 3.86, 30.06], [-1.47, 2.08, 30.07], [-0.27, 3.73, 29.99], [1.21, 5.84, 29.88], [-0.13, 1.18, 28.83], [1.85, 3.81, 27.97], [-0.04, 1.26, 26.92], [0.56, 4.98, 27.16], [1.74, 6.52, 26.84], [-0.51, 3.29, 26.89], [-0.14, 1.38, 24.98], [-2.73, 2.98, 44.56], [-0.82, 5.69, 43.2], [-4.02, 3.88, 43.43], [-2.81, 5.59, 43.4], [-1.38, 7.6, 43.41], [-2.74, 2.98, 42.0], [-0.82, 5.69, 41.23], [-2.74, 2.97, 40.0], [-2.1, 6.6, 39.92], [-0.93, 8.24, 39.96], [-3.26, 4.95, 39.96], [-0.82, 5.69, 38.66], [-2.74, 2.97, 37.96], [-0.82, 5.69, 36.66], [-4.02, 3.88, 36.65], [-2.85, 5.52, 36.66], [-1.34, 7.67, 36.65], [-2.74, 2.97, 35.35], [-0.82, 5.69, 34.65], [-2.74, 2.97, 33.34], [-2.1, 6.6, 33.34], [-0.93, 8.24, 33.34], [-3.26, 4.95, 33.34], [-0.82, 5.69, 32.04], [-2.74, 2.97, 31.34], [-0.85, 5.69, 30.11], [-4.01, 3.88, 29.98], [-2.9, 5.56, 29.99], [-1.36, 7.68, 29.99], [-2.67, 3.01, 28.7], [-0.94, 5.73, 28.13], [-2.57, 3.07, 26.59], [-2.13, 6.62, 26.8], [-0.8, 8.14, 26.83], [-3.29, 4.95, 26.86], [-0.44, 5.94, 25.61], [-5.29, 4.79, 44.56], [-3.38, 7.5, 43.2], [-6.58, 5.69, 43.43], [-5.37, 7.4, 43.4], [-3.95, 9.41, 43.41], [-5.3, 4.79, 42.0], [-3.38, 7.5, 41.23], [-5.3, 4.78, 40.0], [-4.66, 8.41, 39.92], [-3.49, 10.05, 39.96], [-5.82, 6.76, 39.96], [-3.38, 7.5, 38.66], [-5.3, 4.78, 37.96], [-3.38, 7.5, 36.66], [-6.58, 5.69, 36.65], [-5.41, 7.33, 36.66], [-3.91, 9.48, 36.65], [-5.3, 4.79, 35.35], [-3.38, 7.5, 34.65], [-5.3, 4.78, 33.34], [-4.66, 8.41, 33.34], [-3.49, 10.05, 33.34], [-5.83, 6.76, 33.34], [-3.38, 7.5, 32.04], [-5.3, 4.78, 31.34], [-3.39, 7.53, 30.0], [-6.55, 5.67, 30.1], [-5.4, 7.33, 29.99], [-3.91, 9.48, 30.02], [-5.36, 4.73, 28.69], [-3.44, 7.65, 27.84], [-5.38, 4.58, 26.68], [-4.75, 8.4, 26.42], [-3.6, 10.07, 26.75], [-5.72, 6.66, 26.69], [-3.38, 6.87, 25.18]], "relaxed_positions_A": [[-1.93, 7.77, 7.24], [-3.85, 6.64, 6.64], [-3.84, 5.44, 8.69], [-5.77, 4.08, 8.77], [-1.92, 8.14, 10.7], [-3.84, 6.77, 10.66], [-3.84, 5.43, 12.6], [-1.92, 9.51, 12.6], [-1.92, 8.15, 14.52], [-3.84, 6.79, 14.52], [-3.84, 5.43, 16.44], [-1.92, 9.51, 16.44], [-1.92, 8.15, 18.36], [-3.84, 6.79, 18.36], [-3.83, 5.45, 20.27], [-5.73, 4.07, 20.33], [-1.85, 8.22, 22.35], [-3.79, 6.91, 22.13], [-3.76, 5.46, 23.9], [-5.71, 4.24, 24.27], [-5.77, 7.77, 7.24], [-0.01, 1.2, 6.64], [-0.0, 0.0, 8.69], [1.92, 4.08, 8.77], [-5.76, 8.14, 10.7], [-0.0, 1.34, 10.66], [0.0, 0.0, 12.6], [1.92, 4.08, 12.6], [1.92, 2.72, 14.52], [0.0, 1.36, 14.52], [0.0, 0.0, 16.44], [1.92, 4.08, 16.44], [1.92, 2.72, 18.36], [0.0, 1.36, 18.36], [-3.83, 10.84, 20.23], [1.91, 4.07, 20.32], [-5.77, 8.15, 22.29], [-0.02, 1.39, 22.07], [-3.86, 10.8, 23.85], [1.99, 3.97, 24.35], [-1.93, 2.34, 7.24], [-0.01, 6.64, 6.64], [-0.0, 5.44, 8.69], [-1.92, 4.08, 8.77], [-1.92, 2.7, 10.7], [-0.0, 6.77, 10.66], [0.0, 5.43, 12.6], [-1.92, 4.08, 12.6], [-1.92, 2.72, 14.52], [0.0, 6.79, 14.52], [0.0, 5.43, 16.44], [-1.92, 4.08, 16.44], [-1.92, 2.72, 18.36], [0.0, 6.79, 18.36], [-0.04, 5.4, 20.28], [-1.96, 4.04, 20.31], [-2.0, 2.63, 22.23], [-0.05, 6.68, 22.26], [-0.11, 5.04, 23.97], [-2.1, 3.85, 24.23], [-0.16, 1.16, 44.57], [1.76, 3.88, 43.2], [-1.44, 2.07, 43.43], [-0.23, 3.78, 43.41], [1.19, 5.79, 43.41], [-0.16, 1.16, 42.0], [1.76, 3.88, 41.24], [-0.16, 1.16, 40.01], [0.48, 4.78, 39.93], [1.64, 6.42, 39.96], [-0.68, 3.14, 39.96], [1.76, 3.88, 38.66], [-0.16, 1.16, 37.96], [1.76, 3.88, 36.66], [-1.44, 2.06, 36.66], [-0.27, 3.71, 36.66], [1.23, 5.85, 36.66], [-0.16, 1.16, 35.35], [1.76, 3.88, 34.65], [-0.16, 1.16, 33.35], [0.48, 4.78, 33.35], [1.65, 6.42, 33.35], [-0.69, 3.14, 33.34], [1.76, 3.88, 32.04], [-0.16, 1.16, 31.34], [1.78, 3.86, 30.04], [-1.46, 2.08, 30.05], [-0.25, 3.72, 30.04], [1.24, 5.84, 29.95], [-0.11, 1.18, 28.84], [1.85, 3.81, 27.99], [-0.05, 1.25, 26.92], [0.57, 4.94, 27.08], [1.74, 6.52, 26.88], [-0.52, 3.27, 26.93], [-0.14, 1.41, 25.01], [-2.72, 2.97, 44.57], [-0.8, 5.69, 43.2], [-4.0, 3.88, 43.43], [-2.79, 5.59, 43.41], [-1.37, 7.6, 43.41], [-2.72, 2.98, 42.0], [-0.8, 5.69, 41.24], [-2.72, 2.97, 40.01], [-2.08, 6.59, 39.93], [-0.92, 8.24, 39.96], [-3.24, 4.95, 39.96], [-0.8, 5.69, 38.66], [-2.72, 2.97, 37.96], [-0.8, 5.69, 36.66], [-4.01, 3.88, 36.66], [-2.84, 5.52, 36.66], [-1.33, 7.67, 36.66], [-2.72, 2.97, 35.35], [-0.8, 5.69, 34.65], [-2.72, 2.97, 33.35], [-2.08, 6.59, 33.35], [-0.91, 8.24, 33.35], [-3.25, 4.95, 33.34], [-0.8, 5.69, 32.04], [-2.72, 2.97, 31.34], [-0.83, 5.69, 30.1], [-3.99, 3.88, 29.95], [-2.88, 5.56, 30.03], [-1.34, 7.67, 30.04], [-2.66, 3.0, 28.72], [-0.89, 5.71, 28.13], [-2.58, 3.07, 26.56], [-2.11, 6.62, 26.8], [-0.8, 8.15, 26.9], [-3.28, 4.96, 26.9], [-0.46, 5.98, 25.62], [-5.28, 4.79, 44.57], [-3.36, 7.5, 43.2], [-6.56, 5.69, 43.43], [-5.35, 7.4, 43.41], [-3.93, 9.41, 43.41], [-5.28, 4.79, 42.0], [-3.36, 7.5, 41.24], [-5.28, 4.78, 40.01], [-4.64, 8.41, 39.93], [-3.48, 10.05, 39.96], [-5.8, 6.76, 39.96], [-3.36, 7.5, 38.66], [-5.28, 4.78, 37.96], [-3.36, 7.5, 36.66], [-6.57, 5.69, 36.66], [-5.4, 7.33, 36.66], [-3.89, 9.48, 36.66], [-5.28, 4.78, 35.35], [-3.36, 7.5, 34.65], [-5.28, 4.78, 33.35], [-4.65, 8.4, 33.35], [-3.48, 10.05, 33.35], [-5.81, 6.76, 33.34], [-3.36, 7.5, 32.04], [-5.28, 4.78, 31.34], [-3.36, 7.53, 29.98], [-6.54, 5.67, 30.08], [-5.38, 7.33, 30.03], [-3.89, 9.48, 30.07], [-5.35, 4.74, 28.72], [-3.41, 7.63, 27.9], [-5.37, 4.59, 26.69], [-4.73, 8.38, 26.41], [-3.6, 10.07, 26.8], [-5.71, 6.66, 26.76], [-3.4, 6.92, 25.25]], "largest_force_eV_per_A": 0.026}, "notes_on_the_results": {"warnings": ["The joined cell has rearranged, moving an atom of F in ZnF₂ by 3.6 Å, and another search could end elsewhere.", "The crystals have begun to react or mix, and the values include that. These atoms have lost at least half of their shortest bonds to their own crystal, and are bonded to the other: 1 F of ZnF₂ (from Zn to Ga)."]}, "run_times": ["structure search with the learned potential PET-MAD and D3 (168 atoms): 557 s on 16 vCPUs (AMD EPYC).", "r²SCAN+rVV10 potentials and edges of a bulk crystal in our DFT code, 2 runs (2 to 6 atoms): 3 to 5 s each on 16 vCPUs (AMD EPYC).", "HSE06 band edges of a bulk crystal in our DFT code, 2 runs (2 to 6 atoms): 7 to 8 s each on 16 vCPUs (AMD EPYC, Intel Xeon).", "r²SCAN+rVV10 relaxation of a slab in our DFT code, 3 runs (60 to 168 atoms): 30 to 673 s each on 16 vCPUs (AMD EPYC).", "r²SCAN+rVV10 single point of a slab in our DFT code, 3 runs (60 to 168 atoms): 30 to 122 s each on 16 vCPUs (AMD EPYC)."]}